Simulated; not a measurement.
{"series": "One layer of GaSe-type AlS on one polar layer", "what_changes": "the polar layer, and with it that layer's strain", "about": "These values are gathered from the members' own records, and the series may have further members that aren't given here. A pair of members is compared in the methods that have both. The methods disagree on it if two put it in opposite orders, each by more than any stated margin, and it's otherwise too close to tell if one is within that margin. Signs are counted likewise. A percentage is null where the mean size is within the margin. Agreement between methods doesn't show that they're right.", "quantities": [{"quantity": "the change in energy as the polar layer's dipole turns towards the semiconductor, in meV/Å²", "methods_and_checks": ["Plane-wave PAW DFT in VASP, for free-standing layers with static nuclei, each in its method's own structure. Any values in HSE06 or the RPA are instead single points on the r²SCAN+rVV10 structures. Each layer's type of structure is assumed, and it may never have been made in that form. These junctions weren't checked against measurements."], "members": [{"member": "CuInP₂S₆, strained by +1.22%", "note": "Its own record lists a doubt.", "r²SCAN+rVV10": -1.74, "rev-vdW-DF2": -1.38, "optB86b-vdW": -1.36, "HSE06-D3(BJ)": -3.29}, {"member": "α-In₂Se₃, strained by +1.98%", "r²SCAN+rVV10": 0.42, "rev-vdW-DF2": 0.58, "optB86b-vdW": 0.51, "HSE06-D3(BJ)": 0.57}, {"member": "α-In₂Se₃-type Ga₂S₃, strained by −0.99%", "r²SCAN+rVV10": 0.47, "rev-vdW-DF2": 0.61, "optB86b-vdW": 0.5, "HSE06-D3(BJ)": 0.51}], "agreement": {"margin": 0.05, "all methods": {"on_each_member's_sign": {"agree": 3, "disagree": 0}, "on_each_pair's_order": {"agree": 2, "disagree": 0, "too_close_to_tell": 1}}, "rev-vdW-DF2 against r²SCAN+rVV10": {"on_each_member's_sign": {"agree": 3, "disagree": 0}, "on_each_pair's_order": {"agree": 2, "disagree": 0, "too_close_to_tell": 1}, "mean_difference": 0.22, "mean_absolute_difference_as_percent_of_the_mean_size": 25.1, "mean_absolute_difference_in_changes_between_members_as_percent_of_their_mean_size": 10.0}, "optB86b-vdW against r²SCAN+rVV10": {"on_each_member's_sign": {"agree": 3, "disagree": 0}, "on_each_pair's_order": {"agree": 2, "disagree": 0, "too_close_to_tell": 1}, "mean_difference": 0.167, "mean_absolute_difference_as_percent_of_the_mean_size": 19.0, "mean_absolute_difference_in_changes_between_members_as_percent_of_their_mean_size": 15.8}, "HSE06-D3(BJ) against r²SCAN+rVV10": {"on_each_member's_sign": {"agree": 3, "disagree": 0}, "on_each_pair's_order": {"agree": 2, "disagree": 0, "too_close_to_tell": 1}, "mean_difference": -0.453, "mean_absolute_difference_as_percent_of_the_mean_size": 66.2, "mean_absolute_difference_in_changes_between_members_as_percent_of_their_mean_size": 76.9}}}, {"quantity": "the change in the potential's step as the polar layer's dipole turns towards the semiconductor, in V", "methods_and_checks": ["Plane-wave PAW DFT in VASP, for free-standing layers with static nuclei, each in its method's own structure. Any values in HSE06 or the RPA are instead single points on the r²SCAN+rVV10 structures. Each layer's type of structure is assumed, and it may never have been made in that form. These junctions weren't checked against measurements."], "members": [{"member": "CuInP₂S₆, strained by +1.22%", "note": "Its own record lists a doubt.", "r²SCAN+rVV10": 1.056, "rev-vdW-DF2": 0.902, "optB86b-vdW": 0.897, "HSE06-D3(BJ)": 1.076}, {"member": "α-In₂Se₃, strained by +1.98%", "r²SCAN+rVV10": 2.589, "rev-vdW-DF2": 2.187, "optB86b-vdW": 2.213, "HSE06-D3(BJ)": 2.672}, {"member": "α-In₂Se₃-type Ga₂S₃, strained by −0.99%", "r²SCAN+rVV10": 3.204, "rev-vdW-DF2": 2.826, "optB86b-vdW": 2.859, "HSE06-D3(BJ)": 3.364}], "agreement": {"margin": 0.01, "all methods": {"on_each_member's_sign": {"agree": 3, "disagree": 0}, "on_each_pair's_order": {"agree": 3, "disagree": 0}}, "rev-vdW-DF2 against r²SCAN+rVV10": {"on_each_member's_sign": {"agree": 3, "disagree": 0}, "on_each_pair's_order": {"agree": 3, "disagree": 0}, "mean_difference": -0.311, "mean_absolute_difference_as_percent_of_the_mean_size": 13.6, "mean_absolute_difference_in_changes_between_members_as_percent_of_their_mean_size": 11.5}, "optB86b-vdW against r²SCAN+rVV10": {"on_each_member's_sign": {"agree": 3, "disagree": 0}, "on_each_pair's_order": {"agree": 3, "disagree": 0}, "mean_difference": -0.293, "mean_absolute_difference_as_percent_of_the_mean_size": 12.8, "mean_absolute_difference_in_changes_between_members_as_percent_of_their_mean_size": 10.1}, "HSE06-D3(BJ) against r²SCAN+rVV10": {"on_each_member's_sign": {"agree": 3, "disagree": 0}, "on_each_pair's_order": {"agree": 3, "disagree": 0}, "mean_difference": 0.0877, "mean_absolute_difference_as_percent_of_the_mean_size": 3.8, "mean_absolute_difference_in_changes_between_members_as_percent_of_their_mean_size": 6.5}}}, {"quantity": "the rise of the mean electrostatic potential at the semiconductor's atoms against the polar layer's as the polar layer's dipole turns towards the semiconductor, in V", "methods_and_checks": ["Plane-wave PAW DFT in VASP, for free-standing layers with static nuclei, each in its method's own structure. Any values in HSE06 or the RPA are instead single points on the r²SCAN+rVV10 structures. Each layer's type of structure is assumed, and it may never have been made in that form. These junctions weren't checked against measurements."], "members": [{"member": "CuInP₂S₆, strained by +1.22%", "note": "Its own record lists a doubt.", "r²SCAN+rVV10": 0.572, "rev-vdW-DF2": 0.49, "rev-vdW-DF2 with spin–orbit coupling": 0.49, "optB86b-vdW": 0.485, "HSE06": 0.582}, {"member": "α-In₂Se₃, strained by +1.98%", "r²SCAN+rVV10": 1.272, "rev-vdW-DF2": 1.06, "rev-vdW-DF2 with spin–orbit coupling": 1.056, "optB86b-vdW": 1.075, "HSE06": 1.322}, {"member": "α-In₂Se₃-type Ga₂S₃, strained by −0.99%", "r²SCAN+rVV10": 1.583, "rev-vdW-DF2": 1.384, "rev-vdW-DF2 with spin–orbit coupling": 1.384, "optB86b-vdW": 1.403, "HSE06": 1.67}], "agreement": {"margin": 0.01, "all methods": {"on_each_member's_sign": {"agree": 3, "disagree": 0}, "on_each_pair's_order": {"agree": 3, "disagree": 0}}, "rev-vdW-DF2 against r²SCAN+rVV10": {"on_each_member's_sign": {"agree": 3, "disagree": 0}, "on_each_pair's_order": {"agree": 3, "disagree": 0}, "mean_difference": -0.164, "mean_absolute_difference_as_percent_of_the_mean_size": 14.4, "mean_absolute_difference_in_changes_between_members_as_percent_of_their_mean_size": 12.9}, "rev-vdW-DF2 with spin–orbit coupling against r²SCAN+rVV10": {"on_each_member's_sign": {"agree": 3, "disagree": 0}, "on_each_pair's_order": {"agree": 3, "disagree": 0}, "mean_difference": -0.166, "mean_absolute_difference_as_percent_of_the_mean_size": 14.5, "mean_absolute_difference_in_changes_between_members_as_percent_of_their_mean_size": 13.3}, "optB86b-vdW against r²SCAN+rVV10": {"on_each_member's_sign": {"agree": 3, "disagree": 0}, "on_each_pair's_order": {"agree": 3, "disagree": 0}, "mean_difference": -0.155, "mean_absolute_difference_as_percent_of_the_mean_size": 13.5, "mean_absolute_difference_in_changes_between_members_as_percent_of_their_mean_size": 10.9}, "HSE06 against r²SCAN+rVV10": {"on_each_member's_sign": {"agree": 3, "disagree": 0}, "on_each_pair's_order": {"agree": 3, "disagree": 0}, "mean_difference": 0.049, "mean_absolute_difference_as_percent_of_the_mean_size": 4.3, "mean_absolute_difference_in_changes_between_members_as_percent_of_their_mean_size": 7.6}}}, {"quantity": "the rise of the semiconductor's conduction edge against the polar layer's as the polar layer's dipole turns towards the semiconductor, in eV", "methods_and_checks": ["Plane-wave PAW DFT in VASP, for free-standing layers with static nuclei, each in its method's own structure. Any values in HSE06 or the RPA are instead single points on the r²SCAN+rVV10 structures. Each layer's type of structure is assumed, and it may never have been made in that form. These junctions weren't checked against measurements."], "members": [{"member": "CuInP₂S₆, strained by +1.22%", "note": "Its own record lists a doubt.", "r²SCAN+rVV10": -0.628, "rev-vdW-DF2": -0.576, "rev-vdW-DF2 with spin–orbit coupling": -0.575, "optB86b-vdW": -0.558, "HSE06": -0.677}, {"member": "α-In₂Se₃, strained by +1.98%", "r²SCAN+rVV10": -1.233, "rev-vdW-DF2": -1.037, "rev-vdW-DF2 with spin–orbit coupling": -1.033, "optB86b-vdW": -1.056, "HSE06": -1.319}, {"member": "α-In₂Se₃-type Ga₂S₃, strained by −0.99%", "r²SCAN+rVV10": -1.632, "rev-vdW-DF2": -1.466, "rev-vdW-DF2 with spin–orbit coupling": -1.466, "optB86b-vdW": -1.482, "HSE06": -1.719}], "agreement": {"margin": 0.02, "all methods": {"on_each_member's_sign": {"agree": 3, "disagree": 0}, "on_each_pair's_order": {"agree": 3, "disagree": 0}}, "rev-vdW-DF2 against r²SCAN+rVV10": {"on_each_member's_sign": {"agree": 3, "disagree": 0}, "on_each_pair's_order": {"agree": 3, "disagree": 0}, "mean_difference": 0.138, "mean_absolute_difference_as_percent_of_the_mean_size": 11.9, "mean_absolute_difference_in_changes_between_members_as_percent_of_their_mean_size": 14.3}, "rev-vdW-DF2 with spin–orbit coupling against r²SCAN+rVV10": {"on_each_member's_sign": {"agree": 3, "disagree": 0}, "on_each_pair's_order": {"agree": 3, "disagree": 0}, "mean_difference": 0.14, "mean_absolute_difference_as_percent_of_the_mean_size": 12.0, "mean_absolute_difference_in_changes_between_members_as_percent_of_their_mean_size": 14.6}, "optB86b-vdW against r²SCAN+rVV10": {"on_each_member's_sign": {"agree": 3, "disagree": 0}, "on_each_pair's_order": {"agree": 3, "disagree": 0}, "mean_difference": 0.132, "mean_absolute_difference_as_percent_of_the_mean_size": 11.4, "mean_absolute_difference_in_changes_between_members_as_percent_of_their_mean_size": 10.7}, "HSE06 against r²SCAN+rVV10": {"on_each_member's_sign": {"agree": 3, "disagree": 0}, "on_each_pair's_order": {"agree": 3, "disagree": 0}, "mean_difference": -0.074, "mean_absolute_difference_as_percent_of_the_mean_size": 6.4, "mean_absolute_difference_in_changes_between_members_as_percent_of_their_mean_size": 3.8}}}, {"quantity": "the gap with the dipole towards the semiconductor, in eV", "methods_and_checks": ["Plane-wave PAW DFT in VASP, for free-standing layers with static nuclei, each in its method's own structure. Any values in HSE06 or the RPA are instead single points on the r²SCAN+rVV10 structures. Each layer's type of structure is assumed, and it may never have been made in that form. These junctions weren't checked against measurements."], "members": [{"member": "CuInP₂S₆, strained by +1.22%", "note": "Its own record lists a doubt.", "r²SCAN+rVV10": 1.991, "rev-vdW-DF2": 1.605, "rev-vdW-DF2 with spin–orbit coupling": 1.581, "optB86b-vdW": 1.632, "HSE06": 2.595}, {"member": "α-In₂Se₃, strained by +1.98%", "r²SCAN+rVV10": 1.147, "rev-vdW-DF2": 0.749, "rev-vdW-DF2 with spin–orbit coupling": 0.74, "optB86b-vdW": 0.781, "HSE06": 1.517}, {"member": "α-In₂Se₃-type Ga₂S₃, strained by −0.99%", "r²SCAN+rVV10": 1.411, "rev-vdW-DF2": 1.09, "rev-vdW-DF2 with spin–orbit coupling": 1.09, "optB86b-vdW": 1.084, "HSE06": 1.806}], "agreement": {"margin": 0.02, "all methods": {"on_each_member's_sign": {"agree": 3, "disagree": 0}, "on_each_pair's_order": {"agree": 3, "disagree": 0}}, "rev-vdW-DF2 against r²SCAN+rVV10": {"on_each_member's_sign": {"agree": 3, "disagree": 0}, "on_each_pair's_order": {"agree": 3, "disagree": 0}, "mean_difference": -0.368, "mean_absolute_difference_as_percent_of_the_mean_size": 24.3, "mean_absolute_difference_in_changes_between_members_as_percent_of_their_mean_size": 9.1}, "rev-vdW-DF2 with spin–orbit coupling against r²SCAN+rVV10": {"on_each_member's_sign": {"agree": 3, "disagree": 0}, "on_each_pair's_order": {"agree": 3, "disagree": 0}, "mean_difference": -0.379, "mean_absolute_difference_as_percent_of_the_mean_size": 25.0, "mean_absolute_difference_in_changes_between_members_as_percent_of_their_mean_size": 10.5}, "optB86b-vdW against r²SCAN+rVV10": {"on_each_member's_sign": {"agree": 3, "disagree": 0}, "on_each_pair's_order": {"agree": 3, "disagree": 0}, "mean_difference": -0.351, "mean_absolute_difference_as_percent_of_the_mean_size": 23.1, "mean_absolute_difference_in_changes_between_members_as_percent_of_their_mean_size": 4.6}, "HSE06 against r²SCAN+rVV10": {"on_each_member's_sign": {"agree": 3, "disagree": 0}, "on_each_pair's_order": {"agree": 3, "disagree": 0}, "mean_difference": 0.456, "mean_absolute_difference_as_percent_of_the_mean_size": 30.1, "mean_absolute_difference_in_changes_between_members_as_percent_of_their_mean_size": 27.7}}}, {"quantity": "the gap with the dipole away from the semiconductor, in eV", "methods_and_checks": ["Plane-wave PAW DFT in VASP, for free-standing layers with static nuclei, each in its method's own structure. Any values in HSE06 or the RPA are instead single points on the r²SCAN+rVV10 structures. Each layer's type of structure is assumed, and it may never have been made in that form. These junctions weren't checked against measurements."], "members": [{"member": "CuInP₂S₆, strained by +1.22%", "note": "Its own record lists a doubt.", "r²SCAN+rVV10": 1.77, "rev-vdW-DF2": 1.377, "rev-vdW-DF2 with spin–orbit coupling": 1.377, "optB86b-vdW": 1.428, "HSE06": 2.326}, {"member": "α-In₂Se₃, strained by +1.98%", "r²SCAN+rVV10": 0.764, "rev-vdW-DF2": 0.585, "rev-vdW-DF2 with spin–orbit coupling": 0.586, "optB86b-vdW": 0.617, "HSE06": 1.168}, {"member": "α-In₂Se₃-type Ga₂S₃, strained by −0.99%", "r²SCAN+rVV10": 1.446, "rev-vdW-DF2": 1.242, "rev-vdW-DF2 with spin–orbit coupling": 1.241, "optB86b-vdW": 1.269, "HSE06": 1.988}], "agreement": {"margin": 0.02, "all methods": {"on_each_member's_sign": {"agree": 3, "disagree": 0}, "on_each_pair's_order": {"agree": 3, "disagree": 0}}, "rev-vdW-DF2 against r²SCAN+rVV10": {"on_each_member's_sign": {"agree": 3, "disagree": 0}, "on_each_pair's_order": {"agree": 3, "disagree": 0}, "mean_difference": -0.259, "mean_absolute_difference_as_percent_of_the_mean_size": 19.5, "mean_absolute_difference_in_changes_between_members_as_percent_of_their_mean_size": 21.3}, "rev-vdW-DF2 with spin–orbit coupling against r²SCAN+rVV10": {"on_each_member's_sign": {"agree": 3, "disagree": 0}, "on_each_pair's_order": {"agree": 3, "disagree": 0}, "mean_difference": -0.259, "mean_absolute_difference_as_percent_of_the_mean_size": 19.5, "mean_absolute_difference_in_changes_between_members_as_percent_of_their_mean_size": 21.4}, "optB86b-vdW against r²SCAN+rVV10": {"on_each_member's_sign": {"agree": 3, "disagree": 0}, "on_each_pair's_order": {"agree": 3, "disagree": 0}, "mean_difference": -0.222, "mean_absolute_difference_as_percent_of_the_mean_size": 16.7, "mean_absolute_difference_in_changes_between_members_as_percent_of_their_mean_size": 19.4}, "HSE06 against r²SCAN+rVV10": {"on_each_member's_sign": {"agree": 3, "disagree": 0}, "on_each_pair's_order": {"agree": 3, "disagree": 0}, "mean_difference": 0.501, "mean_absolute_difference_as_percent_of_the_mean_size": 37.7, "mean_absolute_difference_in_changes_between_members_as_percent_of_their_mean_size": 15.1}}}]}